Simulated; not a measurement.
{"formula": "YNiGa2", "space_group": "Cmmm", "property": "plasma frequency and Fermi velocity", "method": {"name": "r²SCAN", "program": "The DFT code and BoltzTraP2 26.3.1", "known_error": "In our tests on 28 metals, its plasma frequencies missed the measured ones by 13% in the median and were mostly too high, most of all in the magnets Fe and FeSn, at 1.7 and 2.6 times the measured."}, "notes": ["BoltzTraP2 interpolated the bands from 643 irreducible k-points. The sums over the Fermi surface are at 300 K, without spin–orbit coupling. The plasma frequency is Drude's, unscreened. All electrons are taken to have one mean free path λ, which isn't calculated. Correlations that make electrons heavier are left out."], "values": {"plasma_frequency_eV": 4.95, "rms_fermi_velocity_1e5_m_per_s": 6.06, "resistivity_times_mean_free_path_1e-16_ohm_m2": 12.5, "lowest_plasma_frequency_eV": 2.36, "highest_plasma_frequency_eV": 5.99, "resistivity_times_mean_free_path_along_best_axis_1e-16_ohm_m2": 8.42, "resistivity_times_mean_free_path_along_worst_axis_1e-16_ohm_m2": 49.1}, "structure": {"cell": {"a": 4.084, "b": 17.261, "c": 4.043}, "sites": [["Y", "4i", 0, 0.3571, 0], ["Ni", "4j", 0, 0.0743, 0.5], ["Ga", "2a", 0, 0, 0], ["Ga", "2c", 0.5, 0, 0.5], ["Ga", "4j", 0, 0.2095, 0.5]], "relaxed_in": "r²SCAN", "starting_structure": "a guess, made by putting other elements into another crystal's structure, and relaxing or resizing it with learned potentials"}, "ground_state": {"method": "r²SCAN", "program": "dft", "energy_above_hull_meV_per_atom": 0, "magnetic_order": "none"}, "notes_on_the_results": {"notes": ["The plasma frequency is 5.99 eV along c, 5.66 along a and 2.36 along b, with a root mean square of 4.95. On their own k-mesh, these sums have 0.45 states per eV and atom at the Fermi level.", "The resistivity times λ is 8.42 × 10⁻¹⁶ Ω m² along c, 9.98 along a and 49.1 along b, with a harmonic mean of 12.5."]}, "run_times": {"this_property": ["r²SCAN single point with band energies (8 atoms, 320 k-points, bands at 102 k-points): 22 s on 4 vCPUs (AMD EPYC).", "r²SCAN single point with band energies, 4 runs (8 atoms, 320 k-points): from 11 s (bands at 258 k-points) to 17 s (bands at 320 k-points) on 16 vCPUs (AMD EPYC), summing to 57 s.", "BoltzTraP2, band interpolation and Boltzmann transport, 3 runs (8 atoms, 8 bands): from 7 s (102 irreducible k-points) to 7 s (643 irreducible k-points) on 4 vCPUs (AMD EPYC), summing to 21 s.", "Together these used 18 vCPU-minutes."]}}